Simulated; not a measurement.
{"reaction": "Ru(chd)(CO)3 + NH2 → Ru(cyclo[CH2CHCHCHCHCH])(CO)3 + NH3", "what": "Abstraction in the gas: NH2 takes H from C.", "abbreviations": {"chd": "1,3-cyclohexadiene, C6H8"}, "about": "One reaction of two uncharged molecules in the gas. The first is a precursor for atomic layer or chemical vapour deposition, a fragment of one or the product of its earlier exchanges, and the other a co-reactant, etchant, by-product or radical that it may meet. Such reactions run where doses overlap, and are only analogues of those on a surface. The reaction was listed by rule, so the same pair may react faster in another way, and its molecules may never have been made. Each is taken as a monomer, though some, such as BH3 and many of Al's, dimerise. Formulas show which atoms are joined, and no multiple bonds.", "method": {"program": "PySCF 2.15.1, in Gaussian basis sets with density fitting. Elements beyond Kr have scalar-relativistic core potentials, and lighter ones no relativity.", "search": "The learned potential OrbMol-v2 searched each molecule's shapes, conformers and spins. It sought the path from random guesses with the bonds half made, and by drawing the free molecules together, and followed each saddle down on both sides. Isomers of one complex are taken to interconvert freely.", "structures": "The lowest few forms of each molecule and the lowest path's saddles were relaxed in ωB97X-D3(BJ), in def2-TZVP with def2-SVP on C and H. So were that path's intermediates, and the reactants' complex and the deepest one where the potential binds them by over 34 kJ/mol, in one whole spin. That functional also gave the harmonic vibrations (by finite differences), the dipoles, the Mayer bond orders and the Hirshfeld charges, whose free atoms are spherical, spin-restricted Hartree–Fock ones.", "energies": "Single points on those structures in def2-TZVPD, with no counterpoise correction. ωB97M-V is the main method, and each molecule has the spin that is lowest in it. Open shells are unrestricted, and so is a singlet saddle, pair's complex or molecule with a partly filled d shell, where ωB97X-D3(BJ) finds that lower. Those states were tested for stability only in that functional, from which the others start. The d⁰ molecules of Cr, Ru and Os were tested too, unless a doubt says otherwise, but are taken as open shells only where all four functionals prefer that by 8 kJ/mol or more, since exact exchange favours it. Other singlet molecules are restricted and untested. r²SCAN has no exact exchange, and usually puts barriers too low. Spin–orbit coupling is left out, but for the levels of free O, OH and halogen atoms, which are from separate first-order PBE0 runs in our DFT code.", "thermal_terms": "Ideal gases at 1 bar, of rigid rotors with unscaled harmonic vibrations, each in one conformer. The entropy of modes under about 100 cm⁻¹ is damped by Grimme's formula. All the methods share these terms.", "rates": "Transition-state theory from the free reactants over each saddle, with Eckart's tunnelling. That is in series with their meeting, as hard spheres 5 Å across, and with the products' parting, by detailed balance with such a meeting (or for a single product, with its falling apart at kT/h). They're forward rates, in the limit of high pressure, with any complex in a steady state. An error of 10 kJ/mol changes one eightfold at 300 °C. The shared entropies' error can be tenfold too, and isn't in the spread."}, "known_errors": ["Against measurements on small molecules, ωB97M-V missed three of our five marks. Its reaction enthalpies are off by 7 kJ/mol on average (8%) in 27 cases with no transition metal, which passed, and by 20 (24%) in 14 with one, which missed. Its 16 rates of abstraction are off threefold on average, which passed. Its 12 other rates are off twentyfold, and their changes between like cases by 106%, which missed. The worst are its only two of transition metals: Ti(NMe2)4 with NH3 is ten million times too slow, for no known reason, and Fe(CO)4 with H2, which changes spin, 20,000 times too fast. Its 20 activation energies are off by 7 kJ/mol (42%), which missed. In that order CCSD(T), which lacks that Ti case, is off by 6%, 16%, elevenfold, eightfold and 21%. Four more cases have no calculated rate. Nearly all the rates are of silanes and germanes, and none is of Mo, W, Ru, Rh or Ir, nor of an exchange between centres, a silylation, an addition to an oxo or a transfer of O.", "DFT refines only the potential's lowest saddle for a stage, unless that fails. "], "molecules": {"Ru(chd)(CO)3": {"spin": "singlet", "reacting_bonds": ["C–H 1.10 Å, order 0.94"], "charges_e": ["Ru +0.28", "C -0.08"], "dipole_D": 2.26, "symmetry_number": 1}, "NH2": {"spin": "doublet", "dipole_D": 1.95, "symmetry_number": 2}, "Ru(cyclo[CH2CHCHCHCHCH])(CO)3": {"spin": "doublet", "charges_e": ["Ru +0.27"], "dipole_D": 2.91, "symmetry_number": 1}, "NH3": {"spin": "singlet", "reacting_bonds": ["N–H 1.01 Å, order 1.00"], "charges_e": ["N -0.33"], "dipole_D": 1.7, "symmetry_number": 3}}, "reaction_enthalpy_at_298_K_kJ_mol": {"ωB97M-V": -82.1, "PW6B95-D3(BJ)": -89.4, "PBE0-D3(BJ)": -82.1, "r²SCAN-D4": -84.9, "range": "7.3 kJ/mol, 9% of their mean size", "signs": "agree"}, "of_which_zero_point_kJ_mol": 2.7, "reaction_entropy_at_298_K_J_mol_K": 19.4, "ωB97M-V_reaction_free_energy_at_1_bar_kJ_mol": {"100 °C": -89.2, "200 °C": -91.1, "300 °C": -92.9, "400 °C": -94.8}, "run_times": ["search over shapes, conformers and spins, with the learned potential OrbMol-v2, 4 runs (3 to 21 atoms): 9 to 137 s each on 4 vCPUs (AMD EPYC).", "ωB97X-D3(BJ) relaxations and vibrations, and single points in four functionals, in PySCF, 2 runs (20 to 21 atoms): 2,688 to 5,405 s each on 16 vCPUs (AMD EPYC).", "ωB97X-D3(BJ) relaxations and vibrations, and single points in four functionals, in PySCF, 2 runs (3 to 4 atoms): 12 to 16 s each on 4 vCPUs (AMD EPYC).", "search for a reaction's path, with the learned potential OrbMol-v2, 2 runs (24 atoms): 659 to 1,213 s each on 16 vCPUs (AMD EPYC, Intel Xeon).", "ωB97X-D3(BJ) saddle search and vibrations, and single points in four functionals, in PySCF (24 atoms): 6,450 s on 16 vCPUs (Intel Xeon).", "ωB97X-D3(BJ) relaxation of a complex, its vibrations, and single points in four functionals, in PySCF (24 atoms): 5,772 s on 16 vCPUs (Intel Xeon)."]}